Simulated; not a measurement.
{"formula": "KGdCl4", "space_group": "P-1", "property": "orbital make-up of the electronic states", "method": {"name": "r²SCAN+rVV10, with Löwdin's projections of the states", "program": "our DFT code", "known_error": "In our tests on 61 crystals, our DFT code and VASP agreed within 0.05 eV on a centre and 1 point on a share nine times in ten, but another choice of orbitals often changes a share by 10 to 60% of itself, and typically moves a centre by 0.1 eV, or by 0.3 for an early metal's d and 0.7 for a metal's p."}, "notes": ["Our DFT code projects the states on free atoms' orbitals, made orthogonal by Löwdin's method, and our own script averages over energy, so counts and shares are approximate.", "A shell's centre is the mean energy of the middle 80% of its filled states, over all its element's atoms, and its marks are the means around their 10% and 90% points. Its count includes its share of the bonds, so a formally empty shell has one too.", "r²SCAN puts Gd's filled 4f states about 3 eV too high, and its empty ones too low.", "Energies are from the valence-band top, and states are counted down to −12 eV, or −17 for K 3p, Gd 5d and Cl 3p. A shell may have gaps between its marks, so its centre is a mean and needn't be a level. Weight in a distant band can pull a mark far out, and the centre too.", "The shares of the highest filled and the lowest empty state are means over any states that are degenerate with them. Those within 0.3 eV can differ, since a flatter band nearby can outweigh that state.", "The rest of the states lies in shells that aren't named, such as most elements' outer s, or in no orbital, as between the atoms. Most metals' empty p shells aren't projected on, so their neighbours' counts and shares take in part of that weight.", "The d shell of Gd is wide enough to take in part of the neighbours' states, so its weight in the filled states can be too high.", "These states are calculated without spin–orbit coupling, which would split Gd 4f.", "The remaining notes are on the crystal's structure and ground state.", "The gap of a halide in r²SCAN+rVV10 is typically 25 to 35% too narrow, by our tests.", "r²SCAN+rVV10 can choose the wrong magnetic order, or give one to a crystal that really has none."], "caution": "The crystal's structure or ground state is in some doubt; see the notes after the results.", "values": {"filled_shells": {"K 3p": {"electrons_per_atom": 6.0, "centre_eV": -11.07, "lower_mark_eV": -11.1, "upper_mark_eV": -11.0}, "Gd 5d": {"electrons_per_atom": 1.6, "centre_eV": null, "lower_mark_eV": null, "upper_mark_eV": -0.8}, "Gd 4f": {"electrons_per_atom": 7.1, "centre_eV": -3.2, "lower_mark_eV": -3.2, "upper_mark_eV": -3.0}, "Cl 3p": {"electrons_per_atom": 5.5, "centre_eV": -1.23, "lower_mark_eV": -2.5, "upper_mark_eV": -0.2}}, "shares_within_0.3_eV_of_the_valence_band_top_percent": {"Cl 3p": 98, "Gd 5d": 1, "Gd 4f": 1, "the rest": 1}, "shares_within_0.3_eV_of_the_conduction_band_bottom_percent": {"Gd 4f": 98, "Cl 3p": 1, "the rest": 1}, "shares_of_the_highest_filled_state_percent": {"Cl 3p": 99, "the rest": 1}, "shares_of_the_lowest_empty_state_percent": {"Gd 4f": 98, "the rest": 1}}, "structure": {"cell": {"a": 6.476, "b": 6.755, "c": 7.586, "alpha": 89.53, "beta": 91.26, "gamma": 80.59}, "sites": [["K", "2i", 0.2228, 0.2104, 0.0414], ["Gd", "2i", 0.2042, 0.7045, 0.4434], ["Cl", "2i", 0.0767, 0.4977, 0.7245], ["Cl", "2i", 0.101, 0.9924, 0.6968], ["Cl", "2i", 0.3512, 0.7506, 0.1278], ["Cl", "2i", 0.4176, 0.2997, 0.4052]], "relaxed_in": "r²SCAN+rVV10", "starting_structure": "a guess, made by putting other elements into another crystal's structure, and relaxing or resizing it with learned potentials"}, "ground_state": {"method": "r²SCAN+rVV10", "program": "our DFT code", "energy_above_hull_meV_per_atom": 20, "magnetic_order": "antiferromagnetic", "kind_of_order_is_decided_in_this_method": false}, "notes_on_the_results": {"notes": ["Part of Gd 5d lies far down, among the s bands, which pull its lower mark down to −13.4 eV, and can pull its centre too, which comes out at −3.51 eV, so neither is given as a value.", "The highest energy at which K 3p holds most of the states is −10.96 eV, and the next band begins 7.70 eV above that.", "The remaining notes are on the crystal's structure and ground state.", "Learned potentials relaxed some other structures of this formula and put them higher, and DFT didn't calculate them, so one may still be lower.", "The magnetic order is undecided, since the lowest states are too close to rank with confidence."]}, "run_times": {"this_property": ["Our DFT code, r²SCAN+rVV10 single point with density of states (24 atoms, 36 k-points, 324-point k-mesh for the density of states, spin-polarised): 5.2 min on 16 vCPUs (Intel Xeon)."]}}